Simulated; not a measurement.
{"formula": "TiPdIn2", "space_group": "Cmcm", "property": "magnetic ground state among collinear orders", "method": {"name": "r²SCAN", "program": "dft", "known_error": "On metals with no moment on V to Ni or in an f shell in our tests, it told rightly whether a magnet has a net moment or is an antiferromagnet in 4 of 7, gave moments to 7 of 18 that have no magnetic order, and made weak magnets' moments several times too large. Its competing phases and elements may have used any of our builds. Put on one zero, their energies agreed within 0.13 meV per atom in nine of ten, but about one magnetic run in fifty ended in another state."}, "notes": ["The moments are spins alone, and a site's is that within a sphere whose radius is about 0.4 of its atom's shortest bond.", "r²SCAN can give a metal moments that are too large, or that the real one lacks, and can choose the wrong order."], "caution": "Some of these results are doubtful; see the notes after them.", "values": {"magnetic_order": "antiferromagnetic", "kind_of_order_is_decided_in_this_method": true, "net_moment_μB_per_formula_unit": 0.0, "site_moments_μB": {"Ti": [0.93, -0.93]}, "list_of_orders": [{"order": "the ground state's order (spins opposed in half of the Ti–Ti pairs at 3.66 Å, none at 4.50 Å and half at 5.40 Å)", "energy_meV_per_magnetic_atom": -3.5}, {"order": "spins opposed in none of the Ti–Ti pairs at 3.66 Å, none at 4.50 Å and all at 5.40 Å", "energy_meV_per_magnetic_atom": -0.2}, {"order": "parallel spins (0.7 μB on Ti)", "energy_meV_per_magnetic_atom": 0}, {"order": "spins opposed in half of the Ti–Ti pairs at 3.66 Å, all at 4.50 Å and half at 5.40 Å", "energy_meV_per_magnetic_atom": 3.0}, {"order": "spins opposed in all of the Ti–Ti pairs at 3.66 Å, none at 4.50 Å and all at 5.40 Å", "energy_meV_per_magnetic_atom": 6.4}]}, "structure": {"cell": {"a": 4.488, "b": 10.521, "c": 6.624}, "sites": [["Ti", "4c", 0, 0.0743, 0.25], ["Pd", "4c", 0, 0.8231, 0.25], ["In", "8f", 0, 0.3643, 0.0265]], "relaxed_in": "r²SCAN", "starting_structure": "a guess, made by putting other elements into a known structure and scaling its cell"}, "ground_state": {"method": "r²SCAN", "program": "dft", "energy_above_hull_meV_per_atom": 153}, "notes_on_the_results": {"notes": ["By their coarse meshes of k-points, the list's energies can be several meV off.", "Spins are opposed in half of the Ti–Ti pairs at 3.66 Å and in none at 4.49 Å. The spins form (001) layers 3.3 Å apart, two up and two down.", "This is the lowest state found from ten collinear starts. The list's distances and energies, per Ti, are from rougher runs with fewer k-points, on the structure relaxed from parallel spins. With the two compared states relaxed and with the full k-points, this state lies 5.2 meV per Ti below parallel spins. The list leaves out further states, from +8.4 up.", "In its magnetic order, a distortion strains the crystal by up to 1.1% and shifts atoms by up to 0.03 Å, which is averaged out in the structure that is given."]}}